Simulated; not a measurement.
{"subject": "Diffusion of H as an interstitial along the coincidence interface of NiAl(110) with two sheets of graphene", "series": ["Interstitials diffusing along the coincidence interface of NiAl(110) with two sheets of graphene, in which the moving element changes", "Diffusion of H as an interstitial along interfaces of NiAl (CsCl type), in which the liner or cap changes"], "method": "Plane-wave PAW r²SCAN+rVV10, at a cutoff of 510 eV, with no spin–orbit coupling, zero-point energy, tunnelling or entropy. The periodic cell has 188 sites and one defect, 8.6 Å from its images. Its size is fixed, as are the atoms at its second interface, 13.7 Å away through the NiAl and 7.0 Å on the other side. The sheets were kept from sliding as a whole. The perfect crystal's cell has 128 sites, and meshes that are about as dense. A learned potential proposed the defect's forms and the hops between them, some of several atoms at once, from 4.5 Å into the NiAl, where heights are negative, to 1.0 Å beyond the interface. The guest wasn't tried on the sites of the C or inside that, where it may lie lower. An optimiser of ours then relaxed on r²SCAN+rVV10's forces the forms that might be lowest, and the forms and saddles of the lowest routes, aiming at 0.03 eV/Å, on 5 k-points and with a Gaussian smearing of 0.25 eV. Those runs had no spin. Hops in which atoms pass from site to site in a ring round the cell, or that take an antisite about half its width from the rest of the defect, were left out. Each relaxed hop was traced from end to end, in steps that move no atom by more than about 0.7 Å, so a short one may have no points but its ends and its top. No frequencies were calculated. Each energy is a single point on 29 k-points, with a search for lower electronic states, extrapolated from a smearing of 0.15 eV. There the program solves a few k-points and interpolates to the rest, and the search's trials take a coarser mesh. The other methods are such single points on r²SCAN+rVV10's deciding structures, on 29 k-points, scaled to their own volume of NiAl: rev-vdW-DF2 (480 eV, lengths × 1.0083) and RPBE+D4 (480 eV, lengths × 0.9979). Lengths, charges and moments are r²SCAN+rVV10's. A route is a chain of hops that carries H on without end, at least partly along the named direction, and its migration barrier is its highest point over that defect's lowest form. Each migration barrier counts from the lowest state in its own cell, so where the interface binds the mover it can have a higher one than the crystal and still carry more.", "known_errors": "In random cases without a gap, a second search, twice as hard and on another potential, changed the easiest direction's value by 0.03 eV on average (2% of the mean value), and by over 0.1 eV in 4 of 32, and the other direction's by 0.02 eV on average (1% of the mean value), and by over 0.1 eV in 3 of 32. In tests, mostly of metals' grain boundaries, a new search in a cell of about twice the area changed the easiest direction's value by 0.15 eV on average (8% of the mean value), and by over 0.1 eV in 7 of 12, and the other direction's by 0.13 eV on average (6% of the mean value), and by over 0.1 eV in 3 of 11. One ordered boundary or interface at 0 K isn't a real one, which is more disordered and has many routes.", "lab_check": "This sort missed its lab check, of activation energies along wires' interfaces. Differences between liners or caps were off by 0.39 eV, or 128% of their measured size. Real liners and caps are often amorphous, and ours are crystals.", "clean_interface": {"method": "r²SCAN+rVV10", "surface_cells_of_wire_and_partner": [9, 20], "angle_between_their_shortest_lattice_vectors_deg": 30.0, "wire_strain_percent": 0, "partner_principal_strains_percent": [0.8, -1.2], "wire_thickness_A": 13.7, "partner_thickness_A": 7.0, "wire_atoms_in_a_full_layer": 18, "wire_atoms_added_at_the_interface": 0, "wires_outer_layers": [{"atoms": 18, "spacing_from_the_partners_first_layer_A": 3.64}], "pairs_across_the_interface": {"Al-C": {"shortest_A": 3.58}, "Ni-C": {"shortest_A": 3.73}}, "work_of_separation_J_m2": 0.39, "work_of_parting_one_layer_within_the_wire_J_m2": 4.08, "found_by": "learned potentials' searches over translations and the number of the wire's formula units, with the lowest forms relaxed in r²SCAN+rVV10. The orientation and termination were chosen, and the interface was kept sharp."}, "in_the_perfect_crystal": [{"defect": "H as an interstitial", "searched": {"PET-MAD": {"starts": 19, "forms": 1, "paths": 5}, "r²SCAN+rVV10": {"forms": 1, "paths": 1}}, "forms": [{"form": "A", "H": {"neighbours_A": {"Ni": [1.57, 1.57]}, "next_atom_beyond_those_A": 2.05, "Voronoi_volume_A3": 6.6, "Bader_charge_e": -0.65}, "over_the_lowest_form_eV": {"r²SCAN+rVV10": 0.0}}], "main_hops": [{"hop": 1, "between_forms": ["A", "A"], "atoms_that_move_A": [["H", 2.02]], "H_at_the_top": {"neighbours_A": {"Ni": [1.52, 2.02, 2.02], "Al": [1.74, 1.74]}, "next_atom_beyond_those_A": 2.57, "Voronoi_volume_A3": 6.7}, "top_over_its_two_ends_eV": {"r²SCAN+rVV10": [0.56, 0.56]}, "top_over_the_lowest_form_eV": {"r²SCAN+rVV10": 0.56}}], "lowest_route_in_any_direction": {"hops_in_a_repeat": 2, "repeat_A": 2.86, "highest_hop": 1, "migration_barrier_eV": {"r²SCAN+rVV10": 0.56, "rev-vdW-DF2": 0.51, "RPBE+D4": 0.54}}}], "at_the_interface": [{"defect": "H as an interstitial", "searched": {"PET-MAD": {"starts": 186, "forms": 46, "paths": 192}, "r²SCAN+rVV10": {"forms": 11, "paths": 8, "further_tops_looked_at": 65}}, "forms": [{"form": "A", "H": {"height_A": -0.94, "neighbours_A": {"Ni": [1.67, 1.67], "Al": [2.0]}, "next_atom_beyond_those_A": 2.49, "Voronoi_volume_A3": 12.3, "Bader_charge_e": -0.45}, "over_the_lowest_form_eV": {"r²SCAN+rVV10": 0.0}}, {"form": "B", "H": {"height_A": -0.95, "neighbours_A": {"Ni": [1.67, 1.67], "Al": [2.0]}, "next_atom_beyond_those_A": 2.48, "Voronoi_volume_A3": 12.4, "Bader_charge_e": -0.45}, "over_the_lowest_form_eV": {"r²SCAN+rVV10": 0.0}}, {"form": "C", "H": {"height_A": -0.95, "neighbours_A": {"Ni": [1.67, 1.67], "Al": [2.01]}, "next_atom_beyond_those_A": 2.47, "Voronoi_volume_A3": 12.5, "Bader_charge_e": -0.44}, "over_the_lowest_form_eV": {"r²SCAN+rVV10": 0.0}}, {"form": "D", "H": {"height_A": -0.95, "neighbours_A": {"Ni": [1.67, 1.67], "Al": [2.0]}, "next_atom_beyond_those_A": 2.47, "Voronoi_volume_A3": 12.5, "Bader_charge_e": -0.44}, "over_the_lowest_form_eV": {"r²SCAN+rVV10": 0.0}}, {"form": "E", "H": {"height_A": -0.73, "neighbours_A": {"Ni": [1.54]}, "next_atom_beyond_those_A": 2.04, "Voronoi_volume_A3": 13.8, "Bader_charge_e": -0.53}, "over_the_lowest_form_eV": {"r²SCAN+rVV10": 0.27}}, {"form": "F", "H": {"height_A": -0.72, "neighbours_A": {"Ni": [1.54]}, "next_atom_beyond_those_A": 2.04, "Voronoi_volume_A3": 13.8, "Bader_charge_e": -0.53}, "over_the_lowest_form_eV": {"r²SCAN+rVV10": 0.27}}], "main_hops": [{"hop": 1, "between_forms": ["B", "C"], "atoms_that_move_A": [["H", 2.85]], "H_at_the_top": {"height_A": -0.68, "neighbours_A": {"Ni": [1.53], "Al": [1.89]}, "next_atom_beyond_those_A": 2.5, "Voronoi_volume_A3": 14.0, "Bader_charge_e": -0.47}, "top_over_its_two_ends_eV": {"r²SCAN+rVV10": [0.27, 0.27]}, "top_over_the_lowest_form_eV": {"r²SCAN+rVV10": 0.27}}, {"hop": 2, "between_forms": ["B", "D"], "atoms_that_move_A": [["H", 2.87]], "H_at_the_top": {"height_A": -0.67, "neighbours_A": {"Ni": [1.53], "Al": [1.9]}, "next_atom_beyond_those_A": 2.51, "Voronoi_volume_A3": 14.0, "Bader_charge_e": -0.47}, "top_over_its_two_ends_eV": {"r²SCAN+rVV10": [0.27, 0.27]}, "top_over_the_lowest_form_eV": {"r²SCAN+rVV10": 0.27}}, {"hop": 3, "between_forms": ["C", "D"], "atoms_that_move_A": [["H", 2.85]], "H_at_the_top": {"height_A": -0.68, "neighbours_A": {"Ni": [1.53], "Al": [1.89]}, "next_atom_beyond_those_A": 2.54, "Voronoi_volume_A3": 14.0, "Bader_charge_e": -0.47}, "top_over_its_two_ends_eV": {"r²SCAN+rVV10": [0.27, 0.27]}, "top_over_the_lowest_form_eV": {"r²SCAN+rVV10": 0.28}}, {"hop": 4, "between_forms": ["E", "E"], "atoms_that_move_A": [["H", 1.97]], "H_at_the_top": {"height_A": -0.47, "neighbours_A": {"Ni": [1.47]}, "next_atom_beyond_those_A": 2.68, "Voronoi_volume_A3": 14.9, "Bader_charge_e": -0.17}, "top": "A saddle that converged only to 0.08 eV/Å.", "top_over_its_two_ends_eV": {"r²SCAN+rVV10": [0.16, 0.16]}, "top_over_the_lowest_form_eV": {"r²SCAN+rVV10": 0.43}}, {"hop": 5, "between_forms": ["A", "B"], "atoms_that_move_A": [["H", 2.9]], "H_at_the_top": {"height_A": -0.49, "neighbours_A": {"Ni": [1.46]}, "next_atom_beyond_those_A": 2.41, "Voronoi_volume_A3": 15.0, "Bader_charge_e": -0.17}, "top": "A saddle that converged only to 0.18 eV/Å.", "top_over_its_two_ends_eV": {"r²SCAN+rVV10": [0.43, 0.43]}, "top_over_the_lowest_form_eV": {"r²SCAN+rVV10": 0.43}}, {"hop": 6, "between_forms": ["E", "B"], "atoms_that_move_A": [["H", 3.16]], "H_at_the_top": {"height_A": -0.76, "neighbours_A": {"Al": [1.81, 1.82]}, "next_atom_beyond_those_A": 2.28, "Voronoi_volume_A3": 13.0, "Bader_charge_e": -0.73}, "top_over_its_two_ends_eV": {"r²SCAN+rVV10": [0.6, 0.87]}, "top_over_the_lowest_form_eV": {"r²SCAN+rVV10": 0.87}}, {"hop": 7, "between_forms": ["A", "F"], "atoms_that_move_A": [["H", 3.13]], "H_at_the_top": {"height_A": -0.77, "neighbours_A": {"Al": [1.81, 1.82]}, "next_atom_beyond_those_A": 2.29, "Voronoi_volume_A3": 13.1, "Bader_charge_e": -0.73}, "top_over_its_two_ends_eV": {"r²SCAN+rVV10": [0.87, 0.6]}, "top_over_the_lowest_form_eV": {"r²SCAN+rVV10": 0.87}}], "lowest_route_along_[001]": {"hops_in_a_repeat": 3, "repeat_A": {"[001]": 8.57, "[1-10]": 0.0}, "highest_hop": 3, "migration_barrier_eV": {"r²SCAN+rVV10": 0.28, "rev-vdW-DF2": 0.24, "RPBE+D4": 0.26}}, "lowest_route_along_[1-10]": {"hops_in_a_repeat": 7, "repeat_A": {"[001]": 0.0, "[1-10]": 12.12}, "highest_hop": 7, "migration_barrier_eV": {"r²SCAN+rVV10": 0.87, "rev-vdW-DF2": 0.77, "RPBE+D4": 0.7}}}], "result": {"in the perfect crystal": {"migration_barrier_eV": {"r²SCAN+rVV10": 0.56, "rev-vdW-DF2": 0.51, "RPBE+D4": 0.54}}, "along [001]": {"migration_barrier_eV": {"r²SCAN+rVV10": 0.28, "rev-vdW-DF2": 0.24, "RPBE+D4": 0.26}}, "along [1-10]": {"migration_barrier_eV": {"r²SCAN+rVV10": 0.87, "rev-vdW-DF2": 0.77, "RPBE+D4": 0.7}}, "segregation_energy_eV_negative_if_bound": {"r²SCAN+rVV10": -1.21, "rev-vdW-DF2": -1.08, "RPBE+D4": -1.04}, "easiest_top_over_the_lowest_state_in_the_perfect_crystal_eV": {"r²SCAN+rVV10": -0.94, "rev-vdW-DF2": -0.84, "RPBE+D4": -0.79}, "easiest_direction_less_the_perfect_crystal_eV": {"r²SCAN+rVV10": -0.29, "rev-vdW-DF2": -0.27, "RPBE+D4": -0.28}, "agreement": "The methods agree on the sign. In r²SCAN+rVV10, rev-vdW-DF2 and RPBE+D4 the migration barrier is lower along the interface. They span 0.02 eV, or 7% of the largest.", "with_the_segregation_energy_counted": {"about": "That difference plus the segregation energy is the change in the activation energy of the flux that this defect carries, while it's dilute and in equilibrium with the perfect crystal. A strongly bound one soon fills its sites, and then gains less. Another defect may carry more.", "easiest_direction_less_the_perfect_crystal_eV": {"r²SCAN+rVV10": -1.5, "rev-vdW-DF2": -1.35, "RPBE+D4": -1.33}, "agreement": "The methods agree on the sign. In r²SCAN+rVV10, rev-vdW-DF2 and RPBE+D4 that flux has a lower activation energy along the interface. They span 0.17 eV, or 11% of the largest."}, "log10_rates": {"about": "The common logarithm of (kT/h) exp(−E/kT), per second, with that migration barrier as E. The prefactor is assumed, and entropies and correlation are left out, so it may be off by a few powers of ten. It's for a defect that is already there.", "at_100_C": {"easiest direction": {"r²SCAN+rVV10": 9.1, "rev-vdW-DF2": 9.6, "RPBE+D4": 9.4, "spread": 0.5}, "perfect crystal": {"r²SCAN+rVV10": 5.3, "rev-vdW-DF2": 6.0, "RPBE+D4": 5.6, "spread": 0.7}}, "at_400_C": {"easiest direction": {"r²SCAN+rVV10": 11.1, "rev-vdW-DF2": 11.4, "RPBE+D4": 11.2, "spread": 0.3}, "perfect crystal": {"r²SCAN+rVV10": 9.0, "rev-vdW-DF2": 9.3, "RPBE+D4": 9.1, "spread": 0.3}}}}, "structures": {"of": "H as an interstitial, at the interface, relaxed in r²SCAN+rVV10", "cell_A": [[8.5725, 0.0, 0.0], [0.0, 12.1234, 0.0], [-4.1205, 0.0, 20.717]], "interface_at_z_A": 10.36, "symbols": "Ni Al Ni Al Ni Al Ni Al Ni Al Ni Al Ni Al Ni Al Ni Al C C C C C C C C C C C C C C C C C C C C C C C C C C C C C C C C C C C C C C C C Ni Al Ni Al Ni Al Ni Al Ni Al Ni Al Ni Al Ni Al Ni Al Ni Al Ni Al Ni Al Ni Al Ni Al Ni Al Ni Al Ni Al Ni Al Ni Al Ni Al Ni Al Ni Al Ni Al Ni Al Ni Al Ni Al Ni Al Ni Al Ni Al Ni Al Ni Al Ni Al Ni Al Ni Al Ni Al Ni Al Ni Al Ni Al Ni Al Ni Al Ni Al Ni Al Ni Al Ni Al Ni Al C C C C C C C C C C C C C C C C C C C C C C C C C C C C C C C C C C C C C C C C H", "lowest_form_A": [[2.26, 12.11, 19.26], [3.7, 2.01, 19.08], [2.27, 4.03, 19.25], [3.7, 6.05, 19.07], [2.27, 8.07, 19.25], [3.7, 10.09, 19.08], [-3.45, 12.11, 19.26], [-2.02, 2.01, 19.08], [-3.45, 4.03, 19.26], [-2.02, 6.05, 19.07], [-3.45, 8.07, 19.26], [-2.02, 10.09, 19.08], [-0.59, 12.11, 19.25], [0.84, 2.01, 19.08], [-0.59, 4.03, 19.25], [0.84, 6.05, 19.08], [-0.59, 8.07, 19.25], [0.84, 10.09, 19.08], [-0.82, 1.2, 15.52], [-0.1, 2.41, 15.52], [-0.82, 3.62, 15.52], [-0.1, 4.84, 15.52], [-0.82, 6.05, 15.52], [-0.1, 7.26, 15.52], [-0.82, 8.47, 15.52], [-0.1, 9.69, 15.52], [-0.82, 10.9, 15.52], [-0.1, 12.11, 15.52], [1.33, 2.41, 15.52], [2.04, 3.62, 15.52], [1.33, 4.84, 15.52], [2.04, 6.05, 15.52], [1.33, 7.26, 15.52], [2.04, 8.47, 15.52], [1.33, 9.69, 15.52], [2.04, 10.9, 15.52], [1.33, 12.11, 15.52], [2.04, 1.2, 15.52], [3.47, 1.2, 15.52], [4.19, 2.41, 15.52], [3.47, 3.62, 15.52], [4.19, 4.84, 15.52], [3.47, 6.05, 15.52], [4.19, 7.26, 15.52], [3.47, 8.47, 15.52], [4.19, 9.69, 15.52], [3.47, 10.9, 15.52], [4.19, 12.11, 15.52], [-2.96, 2.41, 15.52], [-2.24, 3.62, 15.52], [-2.96, 4.84, 15.52], [-2.24, 6.05, 15.52], [-2.96, 7.26, 15.52], [-2.24, 8.47, 15.52], [-2.96, 9.68, 15.52], [-2.24, 10.9, 15.52], [-2.96, 12.11, 15.52], [-2.24, 1.2, 15.52], [6.39, 2.01, 0.47], [7.82, 4.03, 0.45], [6.39, 6.05, 0.47], [7.82, 8.07, 0.45], [6.39, 10.09, 0.47], [7.82, 12.11, 0.45], [0.67, 2.01, 0.47], [2.1, 4.03, 0.45], [0.67, 6.05, 0.47], [2.1, 8.07, 0.45], [0.67, 10.09, 0.48], [2.1, 12.11, 0.45], [3.53, 2.01, 0.47], [4.96, 4.03, 0.45], [3.53, 6.05, 0.48], [4.96, 8.07, 0.45], [3.53, 10.09, 0.48], [4.96, 12.11, 0.45], [6.39, 4.03, 2.47], [7.82, 6.05, 2.48], [6.39, 8.07, 2.47], [7.82, 10.09, 2.48], [6.39, 12.11, 2.47], [7.81, 2.01, 2.48], [0.67, 4.03, 2.47], [2.1, 6.05, 2.49], [0.67, 8.07, 2.46], [2.1, 10.09, 2.48], [0.67, 12.11, 2.47], [2.1, 2.01, 2.48], [3.53, 4.03, 2.47], [4.96, 6.05, 2.48], [3.53, 8.07, 2.46], [4.96, 10.09, 2.48], [3.53, 12.11, 2.47], [4.96, 2.01, 2.48], [6.39, 6.05, 4.51], [-0.76, 8.07, 4.5], [6.39, 10.09, 4.51], [-0.76, 12.11, 4.5], [6.39, 2.0, 4.52], [-0.76, 4.03, 4.5], [0.67, 6.05, 4.51], [2.1, 8.07, 4.5], [0.67, 10.09, 4.51], [2.1, 12.11, 4.49], [0.66, 2.01, 4.5], [2.1, 4.03, 4.5], [3.53, 6.05, 4.51], [4.96, 8.07, 4.5], [3.53, 10.09, 4.51], [4.96, 12.11, 4.5], [3.54, 2.0, 4.5], [4.96, 4.03, 4.5], [6.39, 8.06, 6.5], [-0.76, 10.09, 6.52], [6.39, 12.11, 6.51], [-0.75, 2.0, 6.55], [6.39, 4.02, 6.51], [-0.76, 6.04, 6.53], [0.67, 8.07, 6.51], [2.1, 10.08, 6.52], [0.68, 12.11, 6.52], [2.1, 2.0, 6.48], [0.68, 4.01, 6.52], [2.1, 6.05, 6.53], [3.54, 8.07, 6.51], [4.96, 10.09, 6.52], [3.52, 12.11, 6.52], [4.95, 2.0, 6.55], [3.52, 4.01, 6.52], [4.96, 6.04, 6.53], [6.39, 10.09, 8.44], [-0.76, 12.11, 8.61], [6.39, 2.0, 8.45], [-0.76, 4.02, 8.62], [6.39, 6.04, 8.44], [-0.77, 8.07, 8.63], [0.66, 10.08, 8.44], [2.1, 12.04, 8.6], [0.75, 2.01, 8.47], [2.1, 4.09, 8.6], [0.66, 6.06, 8.44], [2.1, 8.06, 8.62], [3.54, 10.08, 8.44], [4.96, 12.11, 8.62], [3.45, 2.01, 8.47], [4.96, 4.02, 8.62], [3.54, 6.06, 8.44], [4.97, 8.07, 8.63], [-0.89, 1.21, 12.2], [0.54, 1.21, 12.2], [-0.89, 3.64, 12.18], [0.54, 3.64, 12.19], [-0.89, 6.06, 12.18], [0.54, 6.06, 12.18], [-0.89, 8.48, 12.18], [0.54, 8.48, 12.18], [-0.89, 10.91, 12.19], [0.54, 10.91, 12.19], [1.25, 2.42, 12.2], [2.68, 2.42, 12.2], [1.25, 4.85, 12.18], [2.68, 4.85, 12.18], [1.25, 7.27, 12.18], [2.68, 7.27, 12.18], [1.25, 9.7, 12.18], [2.68, 9.7, 12.19], [1.25, 12.12, 12.19], [2.68, 12.12, 12.19], [3.4, 1.21, 12.2], [4.82, 1.21, 12.2], [3.4, 3.63, 12.19], [4.82, 3.64, 12.18], [3.4, 6.06, 12.18], [4.82, 6.06, 12.18], [3.4, 8.48, 12.18], [4.82, 8.48, 12.18], [3.4, 10.91, 12.19], [4.82, 10.91, 12.19], [5.54, 2.42, 12.19], [-1.61, 2.42, 12.19], [5.54, 4.85, 12.18], [-1.61, 4.85, 12.18], [5.54, 7.27, 12.18], [-1.61, 7.27, 12.18], [5.54, 9.7, 12.19], [-1.61, 9.7, 12.19], [5.54, 12.12, 12.19], [-1.61, 12.12, 12.2], [2.1, 1.74, 9.41]], "top_of_the_easiest_route_A": [[2.26, 12.11, 19.26], [3.7, 2.01, 19.08], [2.27, 4.03, 19.25], [3.7, 6.05, 19.07], [2.27, 8.07, 19.25], [3.7, 10.09, 19.08], [-3.45, 12.11, 19.26], [-2.02, 2.01, 19.08], [-3.45, 4.03, 19.26], [-2.02, 6.05, 19.07], [-3.45, 8.07, 19.26], [-2.02, 10.09, 19.08], [-0.59, 12.11, 19.25], [0.84, 2.01, 19.08], [-0.59, 4.03, 19.25], [0.84, 6.05, 19.08], [-0.59, 8.07, 19.25], [0.84, 10.09, 19.08], [-0.82, 1.2, 15.52], [-0.1, 2.41, 15.52], [-0.82, 3.62, 15.52], [-0.1, 4.84, 15.52], [-0.82, 6.05, 15.52], [-0.1, 7.26, 15.52], [-0.82, 8.47, 15.52], [-0.1, 9.69, 15.52], [-0.82, 10.9, 15.52], [-0.1, 12.11, 15.52], [1.33, 2.41, 15.52], [2.04, 3.62, 15.52], [1.33, 4.84, 15.52], [2.04, 6.05, 15.52], [1.33, 7.26, 15.52], [2.04, 8.47, 15.52], [1.33, 9.69, 15.52], [2.04, 10.9, 15.52], [1.33, 12.11, 15.52], [2.04, 1.2, 15.52], [3.47, 1.2, 15.52], [4.19, 2.41, 15.52], [3.47, 3.62, 15.52], [4.19, 4.84, 15.52], [3.47, 6.05, 15.52], [4.19, 7.26, 15.52], [3.47, 8.47, 15.52], [4.19, 9.69, 15.52], [3.47, 10.9, 15.52], [4.19, 12.11, 15.52], [-2.96, 2.41, 15.52], [-2.24, 3.62, 15.52], [-2.96, 4.84, 15.52], [-2.24, 6.05, 15.52], [-2.96, 7.26, 15.52], [-2.24, 8.47, 15.52], [-2.96, 9.68, 15.52], [-2.24, 10.9, 15.52], [-2.96, 12.11, 15.52], [-2.24, 1.2, 15.52], [6.39, 2.01, 0.48], [7.82, 4.03, 0.45], [6.39, 6.05, 0.47], [7.82, 8.07, 0.45], [6.39, 10.09, 0.47], [7.81, 12.11, 0.45], [0.67, 2.01, 0.48], [2.1, 4.03, 0.45], [0.67, 6.05, 0.47], [2.1, 8.07, 0.45], [0.67, 10.09, 0.47], [2.1, 12.11, 0.45], [3.53, 2.01, 0.48], [4.96, 4.03, 0.45], [3.53, 6.05, 0.47], [4.96, 8.07, 0.45], [3.53, 10.09, 0.47], [4.96, 12.11, 0.45], [6.39, 4.03, 2.47], [7.82, 6.05, 2.48], [6.38, 8.07, 2.46], [7.81, 10.09, 2.48], [6.38, 12.11, 2.47], [7.82, 2.01, 2.48], [0.67, 4.03, 2.46], [2.1, 6.05, 2.48], [0.67, 8.07, 2.46], [2.1, 10.09, 2.48], [0.67, 12.11, 2.47], [2.1, 2.01, 2.49], [3.53, 4.03, 2.46], [4.96, 6.05, 2.48], [3.53, 8.07, 2.46], [4.96, 10.09, 2.48], [3.53, 12.11, 2.47], [4.96, 2.01, 2.49], [6.39, 6.05, 4.51], [-0.75, 8.07, 4.49], [6.38, 10.09, 4.51], [-0.76, 12.11, 4.49], [6.38, 2.01, 4.52], [-0.76, 4.03, 4.5], [0.67, 6.05, 4.51], [2.1, 8.07, 4.49], [0.67, 10.09, 4.5], [2.1, 12.11, 4.5], [0.68, 2.01, 4.51], [2.1, 4.03, 4.5], [3.53, 6.05, 4.51], [4.96, 8.07, 4.49], [3.53, 10.09, 4.5], [4.95, 12.11, 4.5], [3.53, 2.01, 4.52], [4.96, 4.03, 4.49], [6.4, 8.07, 6.5], [-0.76, 10.09, 6.51], [6.39, 12.11, 6.51], [-0.76, 2.01, 6.53], [6.39, 4.03, 6.5], [-0.76, 6.05, 6.53], [0.67, 8.07, 6.51], [2.09, 10.08, 6.51], [0.67, 12.11, 6.51], [2.1, 2.01, 6.53], [0.67, 4.03, 6.51], [2.1, 6.04, 6.52], [3.53, 8.06, 6.5], [4.96, 10.08, 6.54], [3.53, 12.08, 6.54], [4.96, 2.0, 6.53], [3.53, 4.03, 6.51], [4.97, 6.05, 6.52], [6.41, 10.09, 8.44], [-0.76, 12.12, 8.63], [6.38, 2.02, 8.44], [-0.76, 4.03, 8.63], [6.39, 6.05, 8.44], [-0.76, 8.07, 8.63], [0.64, 10.11, 8.42], [2.08, 12.15, 8.61], [0.67, 2.02, 8.44], [2.1, 4.03, 8.62], [0.67, 6.05, 8.44], [2.1, 8.04, 8.59], [3.48, 10.1, 8.47], [4.97, 12.11, 8.62], [3.53, 2.01, 8.45], [4.96, 4.03, 8.62], [3.54, 6.05, 8.42], [4.97, 8.07, 8.59], [-0.89, 1.2, 12.19], [0.53, 1.2, 12.18], [-0.89, 3.62, 12.18], [0.53, 3.62, 12.18], [-0.89, 6.05, 12.18], [0.53, 6.05, 12.18], [-0.89, 8.47, 12.19], [0.53, 8.47, 12.2], [-0.89, 10.9, 12.2], [0.53, 10.9, 12.2], [1.25, 2.41, 12.18], [2.68, 2.41, 12.18], [1.25, 4.84, 12.18], [2.68, 4.84, 12.18], [1.25, 7.26, 12.19], [2.68, 7.26, 12.2], [1.25, 9.69, 12.21], [2.67, 9.69, 12.23], [1.25, 12.11, 12.19], [2.68, 12.11, 12.2], [3.39, 1.2, 12.19], [4.82, 1.2, 12.19], [3.39, 3.62, 12.18], [4.82, 3.62, 12.18], [3.39, 6.05, 12.19], [4.82, 6.05, 12.19], [3.39, 8.47, 12.22], [4.82, 8.47, 12.2], [3.39, 10.9, 12.22], [4.82, 10.9, 12.2], [5.54, 2.41, 12.18], [-1.61, 2.41, 12.18], [5.54, 4.84, 12.18], [-1.61, 4.84, 12.18], [5.54, 7.26, 12.19], [-1.61, 7.26, 12.19], [5.54, 9.69, 12.2], [-1.61, 9.69, 12.2], [5.54, 12.11, 12.2], [-1.61, 12.11, 12.19], [3.03, 9.28, 9.68]]}, "run_times": ["r²SCAN+rVV10 stresses of the perfect crystal, for its lattice, in the DFT code (2 atoms): 11 s on 16 vCPUs (AMD EPYC).", "search for forms and paths on the learned potential PET-MAD (189 atoms): 4,814 s on 16 vCPUs (AMD EPYC).", "r²SCAN+rVV10 relaxations of forms, paths and saddles in the DFT code, 14 runs (189 atoms): 10 to 219 s each on one H100.", "force constants on the learned potential PET-MAD, from which DFT's optimiser starts, 7 runs (189 atoms): 62 to 239 s each on 8 vCPUs (AMD EPYC, Intel Xeon).", "search for forms and paths on the learned potential PET-MAD, 10 runs (129 to 189 atoms): 3 to 505 s each on 8 vCPUs (AMD EPYC, Intel Xeon).", "r²SCAN+rVV10 single point, with a search for lower electronic states, in the DFT code, 17 runs (128 to 189 atoms): 35 to 57 s each on one H100.", "rev-vdW-DF2 stresses of the perfect crystal, for its lattice, in the DFT code (2 atoms): 11 s on 16 vCPUs (AMD EPYC).", "rev-vdW-DF2 single point, with a search for lower electronic states, in the DFT code, 10 runs (128 to 189 atoms): 22 to 46 s each on one H100.", "RPBE+D4 stresses of the perfect crystal, for its lattice, in the DFT code (2 atoms): 8 s on 16 vCPUs (AMD EPYC).", "RPBE+D4 single point, with a search for lower electronic states, in the DFT code, 10 runs (128 to 189 atoms): 20 to 32 s each on one H100.", "r²SCAN+rVV10 relaxations of forms, paths and saddles in the DFT code, 2 runs (129 atoms): 385 to 717 s each on 8 vCPUs (AMD EPYC 9755)."]}